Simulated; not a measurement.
{"material": "P-43m Cu₃TaTe₄(100) on Ibam Na₃AgO₂(110)", "family": "junctions of semiconductors and insulators", "design": {"substrate": "Na3AgO2", "film": "Cu3TaTe4", "fit": 1}, "method": "One abrupt interface between two stoichiometric slabs in vacuum, at 0 K, with the film strained to the substrate. Indices are on the axes of each space group's standard setting. Each crystal was relaxed beforehand in r²SCAN+rVV10 in VASP. The learned potential PET-MAD ranked its faces and endings, and with D3 chose the arrangement, and but for magnetic metals and some other magnets set the film's thinning and inner displacements and each slab's far face, which DFT holds as they are. r²SCAN+rVV10 in our DFT code (PAW, 480 eV, dipole correction) relaxed up to 6 Å on each side of the interface, and the same atoms of each slab alone, for up to three pairs of endings. The values are those of the pair with the highest work of separation less the cost of its two cuts, which is the potential's less what the bare slabs gain in DFT. That pair's bare film is then compared, by its shape, with a table, made once beforehand, of the substrates that this library's calculations relaxed for the same cut of its face. Here the most like of them lies clearly above the lowest in a cell that tiles this one, of those with no more paired anions. So the film is also started from that lowest slab, strained to fit, and relaxed and run in the same way as the search's. It ends 0.17 J/m² lower, so the work of separation, the film's bare levels and the dipole are that film's. The field that carries the film's band edges to the interface in the joined cell is still fitted with the search's own film. Band edges are those of the unstrained bulk crystals in HSE06, plus any spin–orbit shift, lined up by the atoms' potentials in each slab's middle, and followed to the interface along any field there. The spin–orbit shifts of Na₃AgO₂ and Cu₃TaTe₄ are from r²SCAN in VASP.", "check_against_measurements": {"summary": "The valence offsets were compared with published measurements on 103 pairs, whatever face was measured, and the conduction offsets on 40, many of them derived from measured gaps. They were 0.91 and 0.93 eV off (root mean square). Half of the valence offsets were within 0.38 eV, but 19 missed by over 1 eV, and the worst by 3.9 eV. Sorted afterwards, those with a face that is said to be made neutral by a partly filled plane, or with a warning of a field, did no better than predicting no change, and those with a gap of over 6 eV were about 1.2 eV off. The work and the dipole are unchecked. About a fifth of the library was added after this comparison: most of its magnets, ordered alloys and semimetals, every crystal of over 24 atoms, and those with Pr, Nd or a noble gas.", "properties": {"valence offset": {"bar": "missed, with a mean error in a change of 0.92 eV, against a bar of 0.35 and 1.76 for predicting no change", "least_change_taken_as_resolved": "0.95 eV"}, "conduction offset": {"bar": "missed, with a mean error in a change of 0.70 eV, against a bar of 0.35 and 1.42 for predicting no change", "least_change_taken_as_resolved": "0.95 eV"}}}, "known_limit": "Our DFT code often warns that a k-mesh, which is shifted off Γ, lacks the crystal's symmetry. For 107 bulk crystals with that warning, the HSE06 gaps were within 0.1 eV of VASP's. Its effect on the slabs is untested.", "warnings": ["Nothing tests how far the two crystals would react in time, or whether this interface could be grown. Other faces, endings or oxygen contents can give very different values."], "caution": "Some of these results are doubtful; see the notes after them.", "substrate": {"formula": "Na3AgO2", "space_group": "Ibam", "lattice_lengths_A": [5.398, 10.775, 5.832], "face": "(110)", "cells_in_the_ending": 1, "outer_planes_before_relaxing": "Na, O at 0.4 Å, Na₂ at 1.3 Å, O at 1.7 Å (the cut goes through a plane of Na₂, and leaves it partly filled, with Na)", "on_the_relaxed_bare_face": "each element's outermost atom lies at a depth of 0.0 Å for Na, 0.5 Å for O and 2.3 Å for Ag", "hse06_gap_eV": 2.29, "r2scan_rvv10_gap_without_spin_orbit_coupling_eV": 1.51, "spin_orbit_coupling_included": true, "bare_ionisation_energy_eV": 3.13, "bare_electron_affinity_eV": 0.83}, "film": {"formula": "Cu3TaTe4", "space_group": "P-43m", "lattice_lengths_A": [5.907, 5.907, 5.907], "face": "(100)", "cells_in_the_ending": 2, "outer_planes_before_relaxing": "Cu, Te₄ at 1.4 Å, Cu₄Ta₂ at 3.0 Å", "on_the_relaxed_bare_face": "each element's outermost atom lies at a depth of 0.0 Å for Te, 1.5 Å for Cu and 1.7 Å for Ta", "note": "The lattice lengths are the unstrained crystal's, and the bare levels the strained film's.", "hse06_gap_eV": 1.63, "r2scan_rvv10_gap_without_spin_orbit_coupling_eV": 1.26, "spin_orbit_coupling_included": true, "bare_ionisation_energy_eV": 5.44, "bare_electron_affinity_eV": 3.81}, "fit": "2 cells of Cu₃TaTe₄(100) on 2 of Na₃AgO₂(110), with [010] along [001], in 70.3 Å² and 184 atoms; the film is strained by +2.0% and −1.3% in the plane and −0.2% along its normal", "values": {"valence_offset_eV": -0.38, "conduction_offset_eV": -1.04, "work_of_separation_J_per_m2": 0.73, "shortest_distance_across_A": 1.84, "interface_dipole_eV": 1.93, "alignment": "staggered (type II), with the lower conduction edge in Cu₃TaTe₄ and the higher valence edge in Na₃AgO₂"}, "standard_errors": {}, "definitions": {"valence_offset_eV": "The film's valence edge less the substrate's.", "conduction_offset_eV": "The film's conduction edge less the substrate's.", "work_of_separation_J_per_m2": "The energy to part the interface into two relaxed slabs, with the film still strained.", "shortest_distance_across_A": "The shortest distance between an atom of the substrate and one of the film.", "interface_dipole_eV": "How far joining raises the film's levels against the substrate's, from where a common vacuum level puts them."}, "search": ["the learned potential PET-MAD, with D3's dispersion, relaxed 32 placings, and has a work of separation of 1.05 J/m² for this one, against its own bare slabs", "Na₃AgO₂ ends, before relaxing and in one cell of its face, in Na, O at 0.4 Å, Na₂ at 1.3 Å, O at 1.7 Å (the cut goes through a plane of Na₂, and leaves it partly filled, with Na)", "Cu₃TaTe₄(100) is made neutral by a partly filled outer plane, and ends, before relaxing and in 2 cells of its face, in Cu, Te₄ at 1.4 Å, Cu₄Ta₂ at 3.0 Å"], "other_endings": [], "bonding": "shortest distance across 1.84 Å (Cu–O, the film's atom first); contacts within 1.17 times their covalent radii and 0.7 Å of both atoms' shortest: Cu–O 1.4 per nm² at 1.84 Å, Te–Na 5.7 per nm² at 3.06–3.20 Å", "structure": {"cell_A": [[5.832, 0.0, 0.0], [0.0, 12.051, 0.0], [0.0, 0.0, 61.44]], "symbols": "Na O Na Na O Ag Ag O Na Na O Na Na O Na Na O Ag Ag O Na Na O Na Na O Na Na O Ag Ag O Na Na O Na Na O Na Na O Ag Ag O Na Na O Na Na O Na Na O Ag Ag O Na Na O Na Na O Na Na O Ag Ag O Na Na O Na Na O Na Na O Ag Ag O Na Na O Na Na O Na Na O Ag Ag O Na Na O Na Na O Na Na O Ag Ag O Na Na O Na Na O Na Na O Ag Ag O Na Na O Na Cu Te Te Te Te Cu Cu Ta Cu Cu Ta Te Te Te Te Cu Cu Te Te Te Te Cu Cu Ta Cu Cu Ta Te Te Te Te Cu Cu Te Te Te Te Cu Cu Ta Cu Cu Ta Te Te Te Te Cu Cu Te Te Te Te Cu Cu Ta Cu Cu Ta Te Te Te Te Cu", "substrate_atoms": 120, "positions_from_the_learned_potential_A": [[1.19, 6.4, 6.79], [5.54, 1.93, 7.28], [1.27, 3.35, 7.95], [4.37, 3.7, 7.91], [0.1, 5.24, 8.47], [2.86, 1.2, 9.12], [5.75, 1.17, 9.17], [2.88, 3.21, 9.7], [1.47, 4.89, 10.3], [4.39, 4.91, 10.29], [0.01, 0.52, 11.15], [4.36, 2.39, 11.53], [1.44, 2.38, 11.54], [5.83, 4.23, 11.97], [1.46, 5.9, 12.8], [4.37, 5.9, 12.8], [2.92, 1.62, 13.28], [2.92, 3.59, 13.95], [0.0, 3.59, 13.95], [2.92, 5.56, 14.63], [4.37, 1.28, 15.11], [1.46, 1.28, 15.11], [0.0, 2.95, 15.94], [4.37, 4.8, 16.37], [1.46, 4.8, 16.37], [2.92, 0.62, 16.8], [4.37, 2.29, 17.62], [1.46, 2.29, 17.62], [2.92, 4.03, 18.11], [2.92, 6.01, 18.78], [0.0, 6.01, 18.78], [0.0, 1.96, 19.45], [4.37, 3.7, 19.94], [1.46, 3.7, 19.94], [0.0, 5.37, 20.76], [1.46, 1.19, 21.19], [4.37, 1.19, 21.19], [2.92, 3.04, 21.62], [4.37, 4.71, 22.45], [1.46, 4.71, 22.45], [0.0, 0.43, 22.93], [0.0, 2.4, 23.61], [2.92, 2.4, 23.61], [0.0, 4.37, 24.28], [1.46, 0.09, 24.76], [4.37, 0.09, 24.76], [2.93, 1.76, 25.58], [1.47, 3.6, 26.02], [4.39, 3.6, 26.04], [2.89, 5.48, 26.36], [1.48, 1.1, 27.28], [4.38, 1.1, 27.29], [0.05, 2.76, 27.89], [0.05, 4.76, 28.45], [2.96, 4.78, 28.31], [2.89, 0.7, 29.04], [1.61, 2.53, 29.68], [4.41, 2.25, 29.75], [3.15, 4.03, 30.16], [2.09, 11.57, 30.81], [4.11, 0.37, 6.79], [2.62, 7.95, 7.28], [4.19, 9.37, 7.95], [1.45, 9.73, 7.91], [3.02, 11.27, 8.47], [5.78, 7.23, 9.12], [2.84, 7.2, 9.17], [5.8, 9.23, 9.7], [4.39, 10.92, 10.3], [1.48, 10.94, 10.29], [2.93, 6.54, 11.15], [1.45, 8.41, 11.53], [4.36, 8.41, 11.54], [2.91, 10.25, 11.97], [4.37, 11.93, 12.8], [1.46, 11.93, 12.8], [0.0, 7.64, 13.28], [5.83, 9.62, 13.95], [2.92, 9.62, 13.95], [0.0, 11.59, 14.63], [1.46, 7.3, 15.11], [4.37, 7.3, 15.11], [2.92, 8.97, 15.94], [1.46, 10.82, 16.37], [4.37, 10.82, 16.37], [5.83, 6.65, 16.8], [1.46, 8.32, 17.62], [4.37, 8.32, 17.62], [0.0, 10.06, 18.11], [5.83, 12.03, 18.78], [2.92, 12.03, 18.78], [2.92, 7.98, 19.45], [1.46, 9.72, 19.94], [4.37, 9.72, 19.94], [2.92, 11.39, 20.76], [4.37, 7.22, 21.19], [1.46, 7.22, 21.19], [5.83, 9.07, 21.62], [1.46, 10.74, 22.45], [4.37, 10.74, 22.45], [2.92, 6.45, 22.93], [2.92, 8.43, 23.61], [5.83, 8.43, 23.61], [2.92, 10.4, 24.28], [4.37, 6.11, 24.76], [1.46, 6.11, 24.76], [5.83, 7.79, 25.58], [4.39, 9.62, 26.03], [1.47, 9.61, 26.04], [5.83, 11.49, 26.42], [4.33, 7.1, 27.25], [1.42, 7.11, 27.3], [2.93, 8.78, 27.89], [2.99, 10.78, 28.41], [0.1, 10.86, 28.39], [5.71, 6.76, 29.03], [4.57, 8.59, 29.62], [1.48, 8.17, 29.85], [0.36, 10.07, 30.29], [4.57, 5.6, 30.76], [4.76, 5.22, 54.65], [0.47, 3.61, 53.58], [3.21, 6.83, 53.58], [0.42, 9.72, 53.62], [3.27, 0.71, 53.63], [4.7, 2.18, 52.07], [1.84, 5.22, 52.06], [4.76, 5.22, 52.02], [4.81, 8.25, 52.07], [1.84, 11.25, 52.08], [4.76, 11.24, 52.09], [0.45, 6.78, 50.53], [3.24, 3.66, 50.53], [0.43, 0.75, 50.54], [3.25, 9.69, 50.54], [4.76, 5.22, 49.12], [4.76, 11.24, 49.12], [0.44, 3.67, 47.7], [3.25, 6.77, 47.7], [0.44, 9.69, 47.7], [3.25, 0.74, 47.7], [4.76, 2.2, 46.17], [1.85, 5.22, 46.17], [4.76, 5.22, 46.17], [4.76, 8.23, 46.17], [1.85, 11.24, 46.17], [4.76, 11.24, 46.17], [0.44, 6.78, 44.65], [3.25, 3.66, 44.65], [0.44, 0.75, 44.65], [3.25, 9.68, 44.65], [4.76, 5.22, 43.23], [4.76, 11.24, 43.23], [0.44, 3.67, 41.8], [3.25, 6.77, 41.81], [0.44, 9.69, 41.8], [3.25, 0.74, 41.81], [4.76, 2.2, 40.28], [1.85, 5.22, 40.28], [4.76, 5.22, 40.28], [4.76, 8.23, 40.28], [1.85, 11.24, 40.28], [4.76, 11.24, 40.28], [0.44, 6.78, 38.76], [3.25, 3.66, 38.75], [0.44, 0.75, 38.76], [3.25, 9.68, 38.75], [4.76, 5.22, 37.33], [4.76, 11.24, 37.33], [0.46, 3.65, 35.96], [3.28, 6.77, 35.93], [0.44, 9.74, 35.88], [3.19, 0.7, 35.89], [4.7, 2.24, 34.5], [1.88, 5.18, 34.45], [4.79, 5.2, 34.41], [4.82, 8.19, 34.42], [1.83, 11.24, 34.27], [4.73, 11.24, 34.36], [0.52, 6.76, 32.91], [3.27, 3.67, 32.9], [0.35, 0.85, 32.85], [3.28, 9.58, 32.84], [5.24, 10.76, 31.73]], "relaxed_positions_A": [[1.19, 6.4, 6.79], [5.54, 1.93, 7.28], [1.27, 3.35, 7.95], [4.37, 3.7, 7.91], [0.1, 5.24, 8.47], [2.86, 1.2, 9.12], [5.75, 1.17, 9.17], [2.88, 3.21, 9.7], [1.47, 4.89, 10.3], [4.39, 4.91, 10.29], [0.01, 0.52, 11.15], [4.36, 2.39, 11.53], [1.44, 2.38, 11.54], [5.83, 4.23, 11.97], [1.46, 5.9, 12.8], [4.37, 5.9, 12.8], [2.92, 1.62, 13.28], [2.92, 3.59, 13.95], [0.0, 3.59, 13.95], [2.92, 5.56, 14.63], [4.37, 1.28, 15.11], [1.46, 1.28, 15.11], [0.0, 2.95, 15.94], [4.37, 4.8, 16.37], [1.46, 4.8, 16.37], [2.92, 0.62, 16.8], [4.37, 2.29, 17.62], [1.46, 2.29, 17.62], [2.92, 4.03, 18.11], [2.92, 6.01, 18.78], [0.0, 6.01, 18.78], [0.0, 1.96, 19.45], [4.37, 3.7, 19.94], [1.46, 3.7, 19.94], [0.0, 5.37, 20.76], [1.46, 1.19, 21.19], [4.37, 1.19, 21.19], [2.92, 3.04, 21.62], [4.37, 4.71, 22.45], [1.46, 4.71, 22.45], [0.0, 0.43, 22.93], [0.0, 2.4, 23.61], [2.92, 2.4, 23.61], [0.0, 4.37, 24.28], [1.46, 0.09, 24.76], [4.37, 0.09, 24.76], [2.93, 1.76, 25.59], [1.47, 3.6, 26.03], [4.39, 3.6, 26.04], [2.9, 5.47, 26.39], [1.48, 1.1, 27.28], [4.38, 1.1, 27.28], [0.05, 2.76, 27.89], [0.06, 4.77, 28.45], [2.97, 4.78, 28.35], [2.9, 0.7, 29.06], [1.62, 2.55, 29.66], [4.42, 2.26, 29.73], [3.17, 4.02, 30.23], [2.07, 11.58, 30.8], [4.11, 0.37, 6.79], [2.62, 7.95, 7.28], [4.19, 9.37, 7.95], [1.45, 9.73, 7.91], [3.02, 11.27, 8.47], [5.78, 7.23, 9.12], [2.84, 7.2, 9.17], [5.8, 9.23, 9.7], [4.39, 10.92, 10.3], [1.48, 10.94, 10.29], [2.93, 6.54, 11.15], [1.45, 8.41, 11.53], [4.36, 8.41, 11.54], [2.91, 10.25, 11.97], [4.37, 11.93, 12.8], [1.46, 11.93, 12.8], [0.0, 7.64, 13.28], [5.83, 9.62, 13.95], [2.92, 9.62, 13.95], [0.0, 11.59, 14.63], [1.46, 7.3, 15.11], [4.37, 7.3, 15.11], [2.92, 8.97, 15.94], [1.46, 10.82, 16.37], [4.37, 10.82, 16.37], [5.83, 6.65, 16.8], [1.46, 8.32, 17.62], [4.37, 8.32, 17.62], [0.0, 10.06, 18.11], [5.83, 12.03, 18.78], [2.92, 12.03, 18.78], [2.92, 7.98, 19.45], [1.46, 9.72, 19.94], [4.37, 9.72, 19.94], [2.92, 11.39, 20.76], [4.37, 7.22, 21.19], [1.46, 7.22, 21.19], [5.83, 9.07, 21.62], [1.46, 10.74, 22.45], [4.37, 10.74, 22.45], [2.92, 6.45, 22.93], [2.92, 8.43, 23.61], [5.83, 8.43, 23.61], [2.92, 10.4, 24.28], [4.37, 6.11, 24.76], [1.46, 6.11, 24.76], [5.83, 7.79, 25.59], [4.39, 9.62, 26.02], [1.47, 9.61, 26.04], [5.83, 11.48, 26.44], [4.35, 7.09, 27.27], [1.43, 7.1, 27.3], [2.93, 8.78, 27.91], [2.99, 10.78, 28.41], [0.09, 10.87, 28.42], [5.73, 6.77, 29.05], [4.57, 8.61, 29.6], [1.47, 8.2, 29.83], [0.33, 10.09, 30.35], [4.6, 5.62, 30.75], [4.75, 5.23, 54.75], [0.46, 3.62, 53.68], [3.21, 6.84, 53.68], [0.41, 9.73, 53.72], [3.26, 0.72, 53.73], [4.7, 2.19, 52.17], [1.84, 5.23, 52.16], [4.75, 5.23, 52.13], [4.8, 8.26, 52.17], [1.84, 11.26, 52.18], [4.75, 11.25, 52.2], [0.44, 6.78, 50.63], [3.23, 3.67, 50.63], [0.43, 0.76, 50.65], [3.24, 9.7, 50.64], [4.76, 5.23, 49.22], [4.76, 11.25, 49.22], [0.43, 3.67, 47.8], [3.24, 6.78, 47.8], [0.43, 9.7, 47.8], [3.24, 0.75, 47.8], [4.75, 2.21, 46.28], [1.84, 5.23, 46.27], [4.75, 5.22, 46.27], [4.75, 8.24, 46.28], [1.84, 11.25, 46.27], [4.75, 11.25, 46.27], [0.44, 6.79, 44.75], [3.24, 3.67, 44.75], [0.44, 0.76, 44.75], [3.24, 9.69, 44.75], [4.76, 5.23, 43.33], [4.76, 11.25, 43.33], [0.43, 3.67, 41.9], [3.24, 6.78, 41.91], [0.43, 9.7, 41.9], [3.24, 0.75, 41.91], [4.75, 2.21, 40.38], [1.84, 5.23, 40.38], [4.75, 5.22, 40.38], [4.75, 8.24, 40.38], [1.84, 11.25, 40.38], [4.75, 11.25, 40.38], [0.44, 6.79, 38.86], [3.24, 3.67, 38.86], [0.44, 0.76, 38.86], [3.24, 9.69, 38.86], [4.76, 5.23, 37.44], [4.76, 11.25, 37.44], [0.45, 3.66, 36.05], [3.26, 6.78, 36.04], [0.44, 9.74, 35.99], [3.2, 0.73, 36.01], [4.67, 2.27, 34.57], [1.86, 5.2, 34.54], [4.77, 5.21, 34.49], [4.81, 8.19, 34.53], [1.82, 11.26, 34.41], [4.72, 11.25, 34.47], [0.49, 6.77, 33.0], [3.26, 3.71, 32.95], [0.34, 0.82, 32.96], [3.27, 9.61, 32.95], [5.24, 10.74, 31.8]], "largest_force_eV_per_A": 0.027}, "notes_on_the_results": {"warnings": ["Na₃AgO₂'s bare levels, and so the dipole, are those of its partly filled plane, and may be far from a real surface's. So may the line-up, where the crystals hardly bond.", "Cu₃TaTe₄'s bare levels, and so the dipole, are those of its partly filled plane, and may be far from a real surface's. So may the line-up, where the crystals hardly bond.", "Alone, the slab of Cu₃TaTe₄ has rearranged, moving an atom of Cu by 4.1 Å. Its bare levels are that slab's, and the work is measured against it.", "The joined cell is the search's own, and wasn't started again from the lower bare film, so it may not be the lowest. A lower one would have a higher work, and could have another line-up and dipole.", "The comparison with measurements had each search's own bare slabs and joined cell, so it doesn't test a work that is found this way."]}, "run_times": ["structure search with the learned potential PET-MAD and D3 (184 atoms): 260 s on 16 vCPUs (AMD EPYC).", "r²SCAN+rVV10 potentials and edges of a bulk crystal in our DFT code, 2 runs (8 to 12 atoms): 8 s each on 16 vCPUs (AMD EPYC).", "HSE06 band edges of a bulk crystal in our DFT code, 2 runs (8 to 12 atoms): 18 to 28 s each on 16 vCPUs (AMD EPYC, Intel Xeon).", "r²SCAN+rVV10 relaxation of a slab in our DFT code, 3 runs (64 to 184 atoms): 108 to 2,477 s each on 16 vCPUs (Intel Xeon).", "r²SCAN+rVV10 single point of a slab in our DFT code, 3 runs (64 to 184 atoms): 65 to 655 s each on 16 vCPUs (Intel Xeon).", "r²SCAN+rVV10 relaxation of the film that starts from the table's slab in our DFT code (64 atoms): 122 s on 16 vCPUs (Intel Xeon).", "r²SCAN+rVV10 single point of the film that starts from the table's slab in our DFT code (64 atoms): 63 s on 16 vCPUs (Intel Xeon).", "HSE06 band edges of Na₃AgO₂, at listed points and over the zone, in our DFT code (12 atoms): 15 s on 16 vCPUs (AMD EPYC).", "HSE06 band edges of Cu₃TaTe₄, at listed points and over the zone, in our DFT code (8 atoms): 28 s on 16 vCPUs (AMD EPYC)."]}